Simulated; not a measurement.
{"material": "C2/m MgV₂O₆(001) on P3₁21 Te(10-10)", "family": "junctions of semiconductors and insulators", "design": {"substrate": "Te", "film": "MgV2O6", "fit": 1}, "method": "One abrupt interface between two stoichiometric slabs in vacuum, at 0 K, with the film strained to the substrate. Indices are on the axes of each space group's standard setting. Each crystal was relaxed beforehand in r²SCAN+rVV10 in VASP. The learned potential PET-MAD ranked its faces and endings, and with D3 chose the arrangement, and but for magnetic metals and some other magnets set the film's thinning and inner displacements and each slab's far face, which DFT holds as they are. r²SCAN+rVV10 in our DFT code (PAW, 480 eV, dipole correction) relaxed up to 6 Å on each side of the interface, and the same atoms of each slab alone, for up to three pairs of endings. The values are those of the pair with the highest work of separation less the cost of its two cuts, which is the potential's less what the bare slabs gain in DFT. Band edges are those of the unstrained bulk crystals in HSE06, plus any spin–orbit shift from r²SCAN in VASP, lined up by the atoms' potentials in each slab's middle, and followed to the interface along any field there.", "check_against_measurements": {"summary": "The valence offsets were compared with published measurements on 103 pairs, whatever face was measured, and the conduction offsets on 40, many of them derived from measured gaps. They were 0.91 and 0.93 eV off (root mean square). Half of the valence offsets were within 0.38 eV, but 19 missed by over 1 eV, and the worst by 3.9 eV. Sorted afterwards, those with a face that is said to be made neutral by a partly filled plane, or with a warning of a field, did no better than predicting no change, and those with a gap of over 6 eV were about 1.2 eV off. The work and the dipole are unchecked. About a fifth of the library was added after this comparison: most of its magnets, ordered alloys and semimetals, every crystal of over 24 atoms, and those with Pr, Nd or a noble gas.", "properties": {"valence offset": {"bar": "missed, with a mean error in a change of 0.92 eV, against a bar of 0.35 and 1.76 for predicting no change", "least_change_taken_as_resolved": "0.95 eV"}, "conduction offset": {"bar": "missed, with a mean error in a change of 0.70 eV, against a bar of 0.35 and 1.42 for predicting no change", "least_change_taken_as_resolved": "0.95 eV"}}}, "known_limit": "Our DFT code often warns that a k-mesh, which is shifted off Γ, lacks the crystal's symmetry. For 107 bulk crystals with that warning, the HSE06 gaps were within 0.1 eV of VASP's. Its effect on the slabs is untested.", "warnings": ["Nothing tests how far the two crystals would react in time, or whether this interface could be grown. Other faces, endings or oxygen contents can give very different values."], "substrate": {"formula": "Te", "space_group": "P3_121", "lattice_lengths_A": [4.467, 4.467, 5.95], "face": "(10-10)", "cells_in_the_ending": 1, "outer_planes_before_relaxing": "Te, Te at 1.0 Å, Te at 2.1 Å", "hse06_gap_eV": 0.41, "r2scan_rvv10_gap_without_spin_orbit_coupling_eV": 0.34, "spin_orbit_coupling_included": true, "bare_ionisation_energy_eV": 4.71, "bare_electron_affinity_eV": 4.3}, "film": {"formula": "MgV2O6", "space_group": "C2/m", "lattice_lengths_A": [9.242, 3.469, 6.634], "face": "(001)", "cells_in_the_ending": 1, "outer_planes_before_relaxing": "O, V at 0.5 Å, O at 0.9 Å, O at 2.0 Å", "on_the_relaxed_bare_face": "each element's outermost atom lies at a depth of 0.0 Å for O, 0.7 Å for V and 2.9 Å for Mg", "note": "The lattice lengths are the unstrained crystal's, and the bare levels the strained film's.", "hse06_gap_eV": 3.98, "r2scan_rvv10_gap_without_spin_orbit_coupling_eV": 2.85, "spin_orbit_coupling_included": false, "bare_ionisation_energy_eV": 8.04, "bare_electron_affinity_eV": 4.06}, "fit": "7 cells of MgV₂O₆(001) on 4 of Te(10-10), with [100] along [1-210], in 106.3 Å² and 261 atoms; the film is strained by −2.0% and −3.4% in the plane and +3.7% along its normal", "values": {"valence_offset_eV": -3.26, "conduction_offset_eV": 0.31, "work_of_separation_J_per_m2": 0.27, "shortest_distance_across_A": 3.19, "interface_dipole_eV": 0.08, "alignment": "straddling (type I), with the lower conduction edge in Te and the higher valence edge in Te"}, "standard_errors": {}, "definitions": {"valence_offset_eV": "The film's valence edge less the substrate's.", "conduction_offset_eV": "The film's conduction edge less the substrate's.", "work_of_separation_J_per_m2": "The energy to part the interface into two relaxed slabs, with the film still strained.", "shortest_distance_across_A": "The shortest distance between an atom of the substrate and one of the film.", "interface_dipole_eV": "How far joining raises the film's levels against the substrate's, from where a common vacuum level puts them."}, "search": ["the learned potential PET-MAD, with D3's dispersion, relaxed 32 placings, and has a work of separation of 0.28 J/m² for this one", "Te ends, before relaxing and in one cell of its face, in Te, Te at 1.0 Å, Te at 2.1 Å", "MgV₂O₆ ends, before relaxing and in one cell of its face, in O, V at 0.5 Å, O at 0.9 Å, O at 2.0 Å"], "other_endings": [], "bonding": "shortest distance across 3.19 Å (O–Te, the film's atom first); contacts within 1.17 times their covalent radii and 0.7 Å of both atoms' shortest: none", "structure": {"cell_A": [[-8.933, 0.0, 0.0], [-4.467, -11.901, 0.0], [0.0, 0.0, 56.0]], "symbols": "Te Te Te Te Te Te Te Te Te Te Te Te Te Te Te Te Te Te Te Te Te Te Te Te Te Te Te Te Te Te Te Te Te Te Te Te Te Te Te Te Te Te Te Te Te Te Te Te Te Te Te Te Te Te Te Te Te Te Te Te Te Te Te Te Te Te Te Te Te Te Te Te O V O O Mg O O V O O V O O Mg O O V O O V O O Mg O O V O O V O O Mg O O V O O V O O Mg O O V O O V O O Mg O O V O O V O O Mg O O V O O V O O Mg O O V O O V O O Mg O O V O O V O O Mg O O V O O V O O Mg O O V O O V O O Mg O O V O O V O O Mg O O V O O V O O Mg O O V O O V O O Mg O O V O O V O O Mg O O V O O V O O Mg O O V O O V O O Mg O O V O O V O O Mg O O V O O V O O Mg O O V O O V O O Mg O O V O", "substrate_atoms": 72, "positions_from_the_learned_potential_A": [[-6.18, -6.06, 6.89], [-7.86, -4.05, 7.8], [-6.12, -2.07, 8.91], [-8.36, -5.96, 10.81], [-5.65, -3.97, 11.82], [-8.34, -1.98, 12.85], [-6.11, -5.95, 14.66], [-7.88, -3.97, 15.69], [-6.11, -1.98, 16.72], [-8.34, -5.95, 18.53], [-5.65, -3.97, 19.56], [-8.34, -1.98, 20.58], [-6.11, -5.95, 22.4], [-7.88, -3.97, 23.43], [-6.12, -1.98, 24.45], [-8.39, -5.88, 26.27], [-5.69, -3.87, 27.42], [-8.5, -1.94, 28.31], [-10.65, -6.06, 6.89], [-3.4, -4.05, 7.8], [-1.65, -2.07, 8.91], [-3.89, -5.96, 10.81], [-10.12, -3.97, 11.82], [-3.87, -1.98, 12.85], [-10.57, -5.95, 14.66], [-3.42, -3.97, 15.69], [-1.64, -1.98, 16.72], [-3.87, -5.95, 18.53], [-10.12, -3.97, 19.56], [-3.87, -1.98, 20.58], [-10.57, -5.95, 22.4], [-3.42, -3.97, 23.43], [-1.66, -1.98, 24.45], [-3.96, -5.9, 26.38], [-10.18, -3.94, 27.34], [-3.98, -1.86, 28.32], [-1.72, -0.11, 6.89], [-7.86, -10.0, 7.8], [-6.12, -8.02, 8.91], [-3.89, -0.01, 10.81], [-5.65, -9.92, 11.82], [-8.34, -7.93, 12.85], [-1.64, 0.0, 14.66], [-7.88, -9.92, 15.69], [-6.11, -7.93, 16.72], [-3.87, 0.0, 18.53], [-5.65, -9.92, 19.56], [-8.34, -7.93, 20.58], [-1.64, 0.0, 22.4], [-7.88, -9.92, 23.43], [-6.12, -7.93, 24.44], [-8.39, -11.83, 26.29], [-5.76, -9.86, 27.41], [-8.42, -7.85, 28.27], [-6.18, -0.11, 6.89], [-12.33, -10.0, 7.8], [-10.58, -8.02, 8.91], [-8.36, -0.01, 10.81], [-10.12, -9.92, 11.82], [-3.87, -7.93, 12.85], [-6.11, 0.0, 14.66], [-12.35, -9.92, 15.69], [-10.57, -7.93, 16.72], [-8.34, 0.0, 18.53], [-10.12, -9.92, 19.56], [-3.87, -7.93, 20.58], [-6.11, 0.0, 22.4], [-12.35, -9.92, 23.43], [-10.59, -7.93, 24.45], [-12.9, -11.83, 26.36], [-10.14, -9.84, 27.34], [-4.09, -7.85, 28.39], [-9.25, -3.68, 49.11], [-9.49, -5.38, 48.43], [-2.11, -5.38, 47.97], [-8.62, -5.38, 47.0], [-3.11, -5.38, 46.22], [-1.99, -3.68, 45.49], [-8.52, -3.68, 44.43], [-10.12, -3.69, 44.03], [-10.31, -5.39, 43.41], [-2.82, -3.67, 42.68], [-3.03, -5.37, 42.08], [-9.11, -3.74, 41.68], [-2.26, -5.34, 40.59], [-10.08, -3.68, 39.9], [-8.98, -5.42, 39.2], [-2.13, -3.62, 38.12], [-3.74, -3.69, 37.71], [-8.41, -3.69, 37.11], [-9.86, -5.37, 36.38], [-10.05, -3.67, 35.77], [-2.72, -3.68, 35.36], [-9.25, -3.68, 34.3], [-8.15, -1.98, 33.61], [-2.61, -5.37, 32.82], [-9.12, -5.38, 31.82], [-10.68, -5.37, 31.39], [-2.0, -3.67, 30.7], [-4.78, -5.38, 49.11], [-5.02, -7.08, 48.43], [-6.58, -7.08, 47.97], [-4.16, -7.08, 47.0], [-7.58, -7.08, 46.22], [-6.46, -5.39, 45.49], [-4.05, -5.38, 44.43], [-5.66, -5.39, 44.03], [-5.84, -7.09, 43.41], [-7.29, -5.37, 42.68], [-7.5, -7.07, 42.08], [-4.64, -5.44, 41.68], [-6.73, -7.04, 40.59], [-5.62, -5.38, 39.9], [-4.51, -7.12, 39.2], [-6.6, -5.32, 38.12], [-8.2, -5.39, 37.71], [-3.95, -5.39, 37.11], [-5.39, -7.07, 36.38], [-5.58, -5.37, 35.77], [-7.19, -5.38, 35.37], [-4.78, -5.37, 34.3], [-3.69, -3.67, 33.59], [-7.08, -7.07, 32.81], [-4.65, -7.07, 31.84], [-6.21, -7.07, 31.39], [-6.48, -5.39, 30.7], [-9.25, -7.08, 49.11], [-9.49, -8.78, 48.43], [-11.04, -8.78, 47.97], [-8.62, -8.78, 47.0], [-12.04, -8.78, 46.22], [-10.93, -7.09, 45.49], [-8.52, -7.08, 44.43], [-10.12, -7.09, 44.03], [-10.31, -8.79, 43.41], [-2.82, -7.07, 42.68], [-11.97, -8.77, 42.08], [-9.11, -7.14, 41.68], [-11.19, -8.74, 40.59], [-10.08, -7.08, 39.9], [-8.98, -8.82, 39.2], [-11.07, -7.02, 38.12], [-3.74, -7.09, 37.71], [-8.41, -7.09, 37.11], [-9.86, -8.78, 36.38], [-10.05, -7.08, 35.77], [-2.72, -7.08, 35.38], [-9.25, -7.08, 34.3], [-8.15, -5.38, 33.6], [-11.54, -8.77, 32.82], [-9.12, -8.78, 31.81], [-10.69, -8.78, 31.39], [-10.95, -7.07, 30.7], [-4.78, -8.78, 49.11], [-5.02, -10.48, 48.43], [-6.58, -10.48, 47.97], [-4.16, -10.48, 47.0], [-7.58, -10.48, 46.22], [-6.46, -8.79, 45.49], [-4.05, -8.78, 44.43], [-5.66, -8.79, 44.03], [-5.84, -10.49, 43.41], [-7.29, -8.78, 42.68], [-7.5, -10.47, 42.08], [-4.64, -8.84, 41.68], [-6.73, -10.44, 40.59], [-5.62, -8.78, 39.9], [-4.51, -10.52, 39.2], [-6.6, -8.72, 38.12], [-8.2, -8.79, 37.71], [-3.95, -8.79, 37.11], [-5.39, -10.48, 36.38], [-5.58, -8.77, 35.77], [-7.19, -8.78, 35.37], [-4.78, -8.78, 34.3], [-3.68, -7.07, 33.61], [-7.08, -10.48, 32.82], [-4.65, -10.48, 31.82], [-6.22, -10.48, 31.39], [-6.47, -8.78, 30.71], [-9.25, -10.48, 49.11], [-5.02, -0.28, 48.43], [-6.58, -0.28, 47.97], [-4.16, -0.28, 47.0], [-7.58, -0.28, 46.22], [-10.93, -10.49, 45.49], [-8.52, -10.48, 44.43], [-10.12, -10.49, 44.03], [-5.84, -0.29, 43.41], [-11.76, -10.48, 42.68], [-7.5, -0.27, 42.08], [-9.11, -10.54, 41.68], [-6.73, -0.24, 40.59], [-10.08, -10.48, 39.9], [-4.51, -0.32, 39.2], [-11.07, -10.42, 38.12], [-12.67, -10.49, 37.71], [-8.41, -10.49, 37.11], [-5.39, -0.27, 36.38], [-10.05, -10.47, 35.77], [-11.66, -10.48, 35.37], [-9.25, -10.47, 34.3], [-8.15, -8.78, 33.6], [-7.07, -0.27, 32.83], [-4.65, -0.27, 31.82], [-6.22, -0.27, 31.4], [-10.95, -10.48, 30.71], [-0.32, -0.28, 49.11], [-9.49, -1.98, 48.43], [-2.11, -1.98, 47.97], [-8.62, -1.98, 47.0], [-3.11, -1.98, 46.22], [-1.99, -0.28, 45.49], [-8.52, -0.28, 44.43], [-1.19, -0.29, 44.03], [-1.38, -1.99, 43.41], [-2.82, -0.27, 42.68], [-3.03, -1.97, 42.08], [-0.17, -0.34, 41.68], [-2.26, -1.94, 40.59], [-1.15, -0.28, 39.9], [-8.98, -2.02, 39.2], [-2.13, -0.22, 38.12], [-3.74, -0.29, 37.71], [-8.41, -0.29, 37.11], [-0.93, -1.97, 36.38], [-1.12, -0.27, 35.77], [-2.73, -0.28, 35.37], [-0.31, -0.28, 34.3], [-12.62, -10.48, 33.6], [-2.62, -1.97, 32.8], [-9.12, -1.97, 31.83], [-1.74, -1.97, 31.38], [-2.01, -0.27, 30.69], [-4.78, -1.98, 49.11], [-5.02, -3.68, 48.43], [-6.58, -3.68, 47.97], [-4.16, -3.68, 47.0], [-7.58, -3.68, 46.22], [-6.46, -1.98, 45.49], [-4.05, -1.98, 44.43], [-5.66, -1.99, 44.03], [-5.84, -3.69, 43.41], [-7.29, -1.97, 42.68], [-7.5, -3.67, 42.08], [-4.64, -2.04, 41.68], [-6.73, -3.64, 40.59], [-5.62, -1.98, 39.9], [-4.51, -3.72, 39.2], [-6.6, -1.92, 38.12], [-8.2, -1.99, 37.71], [-3.95, -1.99, 37.11], [-5.39, -3.67, 36.38], [-5.58, -1.97, 35.77], [-7.19, -1.98, 35.37], [-4.78, -1.98, 34.3], [-3.68, -0.27, 33.6], [-7.07, -3.69, 32.82], [-4.65, -3.68, 31.8], [-6.22, -3.69, 31.39], [-6.49, -1.98, 30.72]], "relaxed_positions_A": [[-6.18, -6.06, 6.89], [-7.86, -4.05, 7.8], [-6.12, -2.07, 8.91], [-8.36, -5.96, 10.81], [-5.65, -3.97, 11.82], [-8.34, -1.98, 12.85], [-6.11, -5.95, 14.66], [-7.88, -3.97, 15.69], [-6.11, -1.98, 16.72], [-8.34, -5.95, 18.53], [-5.65, -3.97, 19.56], [-8.34, -1.98, 20.58], [-6.11, -5.95, 22.4], [-7.88, -3.97, 23.43], [-6.13, -1.97, 24.45], [-8.38, -5.9, 26.24], [-5.68, -3.88, 27.39], [-8.51, -1.96, 28.28], [-10.65, -6.06, 6.89], [-3.4, -4.05, 7.8], [-1.65, -2.07, 8.91], [-3.89, -5.96, 10.81], [-10.12, -3.97, 11.82], [-3.87, -1.98, 12.85], [-10.57, -5.95, 14.66], [-3.42, -3.97, 15.69], [-1.64, -1.98, 16.72], [-3.87, -5.95, 18.53], [-10.12, -3.97, 19.56], [-3.87, -1.98, 20.58], [-10.57, -5.95, 22.4], [-3.42, -3.97, 23.43], [-1.65, -1.98, 24.45], [-3.95, -5.91, 26.34], [-10.19, -3.97, 27.29], [-3.95, -1.88, 28.29], [-1.72, -0.11, 6.89], [-7.86, -10.0, 7.8], [-6.12, -8.02, 8.91], [-3.89, -0.01, 10.81], [-5.65, -9.92, 11.82], [-8.34, -7.93, 12.85], [-1.64, 0.0, 14.66], [-7.88, -9.92, 15.69], [-6.11, -7.93, 16.72], [-3.87, 0.0, 18.53], [-5.65, -9.92, 19.56], [-8.34, -7.93, 20.58], [-1.64, 0.0, 22.4], [-7.88, -9.92, 23.43], [-6.12, -7.93, 24.44], [-8.37, -11.85, 26.25], [-5.76, -9.87, 27.36], [-8.4, -7.87, 28.23], [-6.18, -0.11, 6.89], [-12.33, -10.0, 7.8], [-10.58, -8.02, 8.91], [-8.36, -0.01, 10.81], [-10.12, -9.92, 11.82], [-3.87, -7.93, 12.85], [-6.11, 0.0, 14.66], [-12.35, -9.92, 15.69], [-10.57, -7.93, 16.72], [-8.34, 0.0, 18.53], [-10.12, -9.92, 19.56], [-3.87, -7.93, 20.58], [-6.11, 0.0, 22.4], [-12.35, -9.92, 23.43], [-10.6, -7.92, 24.45], [-12.89, -11.85, 26.33], [-10.13, -9.88, 27.3], [-4.08, -7.86, 28.35], [-9.24, -3.68, 49.11], [-9.48, -5.38, 48.43], [-2.11, -5.38, 47.97], [-8.62, -5.38, 46.99], [-3.1, -5.38, 46.22], [-1.99, -3.69, 45.49], [-8.51, -3.68, 44.43], [-10.12, -3.69, 44.03], [-10.31, -5.39, 43.41], [-2.82, -3.68, 42.68], [-3.03, -5.37, 42.07], [-9.1, -3.74, 41.68], [-2.25, -5.34, 40.59], [-10.08, -3.68, 39.89], [-8.97, -5.42, 39.2], [-2.13, -3.62, 38.12], [-3.73, -3.69, 37.71], [-8.41, -3.69, 37.11], [-9.85, -5.38, 36.37], [-10.05, -3.67, 35.76], [-2.72, -3.68, 35.36], [-9.24, -3.67, 34.29], [-8.12, -1.98, 33.58], [-2.58, -5.37, 32.84], [-9.11, -5.37, 31.82], [-10.68, -5.37, 31.39], [-2.01, -3.68, 30.71], [-4.78, -5.38, 49.11], [-5.02, -7.08, 48.43], [-6.57, -7.08, 47.97], [-4.15, -7.08, 46.99], [-7.57, -7.08, 46.22], [-6.46, -5.39, 45.49], [-4.04, -5.38, 44.43], [-5.65, -5.39, 44.03], [-5.84, -7.09, 43.41], [-7.28, -5.38, 42.68], [-7.5, -7.07, 42.07], [-4.63, -5.44, 41.68], [-6.72, -7.04, 40.59], [-5.61, -5.38, 39.89], [-4.51, -7.12, 39.2], [-6.59, -5.32, 38.12], [-8.2, -5.39, 37.71], [-3.94, -5.39, 37.11], [-5.39, -7.08, 36.37], [-5.58, -5.37, 35.76], [-7.19, -5.38, 35.36], [-4.78, -5.37, 34.29], [-3.66, -3.67, 33.57], [-7.07, -7.08, 32.82], [-4.65, -7.07, 31.83], [-6.21, -7.08, 31.38], [-6.48, -5.38, 30.71], [-9.24, -7.08, 49.11], [-9.48, -8.78, 48.43], [-11.04, -8.78, 47.97], [-8.62, -8.78, 46.99], [-12.04, -8.78, 46.22], [-10.92, -7.09, 45.49], [-8.51, -7.08, 44.43], [-10.12, -7.09, 44.03], [-10.31, -8.79, 43.41], [-2.82, -7.08, 42.68], [-11.96, -8.77, 42.07], [-9.1, -7.14, 41.68], [-11.19, -8.74, 40.59], [-10.08, -7.08, 39.89], [-8.97, -8.82, 39.2], [-11.06, -7.02, 38.12], [-3.73, -7.09, 37.71], [-8.41, -7.09, 37.11], [-9.85, -8.78, 36.37], [-10.05, -7.07, 35.76], [-2.72, -7.08, 35.37], [-9.24, -7.08, 34.29], [-8.13, -5.38, 33.58], [-11.52, -8.77, 32.83], [-9.12, -8.78, 31.81], [-10.69, -8.78, 31.38], [-10.95, -7.06, 30.73], [-4.78, -8.78, 49.11], [-5.02, -10.48, 48.43], [-6.57, -10.48, 47.97], [-4.15, -10.48, 46.99], [-7.57, -10.48, 46.22], [-6.46, -8.79, 45.49], [-4.04, -8.78, 44.43], [-5.65, -8.79, 44.03], [-5.84, -10.49, 43.41], [-7.28, -8.78, 42.68], [-7.5, -10.47, 42.07], [-4.63, -8.84, 41.68], [-6.72, -10.44, 40.59], [-5.61, -8.78, 39.89], [-4.51, -10.52, 39.2], [-6.59, -8.72, 38.12], [-8.2, -8.79, 37.71], [-3.94, -8.79, 37.11], [-5.39, -10.48, 36.37], [-5.58, -8.77, 35.76], [-7.19, -8.78, 35.36], [-4.77, -8.77, 34.29], [-3.66, -7.07, 33.59], [-7.05, -10.49, 32.84], [-4.64, -10.48, 31.82], [-6.2, -10.49, 31.39], [-6.48, -8.79, 30.73], [-9.24, -10.48, 49.11], [-5.02, -0.28, 48.43], [-6.57, -0.28, 47.97], [-4.15, -0.28, 46.99], [-7.57, -0.28, 46.22], [-10.92, -10.49, 45.49], [-8.51, -10.48, 44.43], [-10.12, -10.49, 44.03], [-5.84, -0.29, 43.41], [-11.75, -10.48, 42.68], [-7.5, -0.27, 42.07], [-9.1, -10.54, 41.68], [-6.72, -0.24, 40.59], [-10.08, -10.48, 39.89], [-4.51, -0.32, 39.2], [-11.06, -10.42, 38.12], [-12.66, -10.49, 37.71], [-8.41, -10.49, 37.11], [-5.39, -0.27, 36.37], [-10.05, -10.47, 35.76], [-11.66, -10.48, 35.36], [-9.24, -10.47, 34.29], [-8.12, -8.78, 33.57], [-7.05, -0.27, 32.84], [-4.65, -0.26, 31.82], [-6.21, -0.27, 31.4], [-10.96, -10.48, 30.72], [-0.31, -0.28, 49.11], [-9.48, -1.98, 48.43], [-2.11, -1.98, 47.97], [-8.62, -1.98, 46.99], [-3.1, -1.98, 46.22], [-1.99, -0.28, 45.49], [-8.51, -0.28, 44.43], [-1.18, -0.29, 44.03], [-1.37, -1.99, 43.41], [-2.82, -0.27, 42.68], [-3.03, -1.97, 42.07], [-0.17, -0.34, 41.68], [-2.25, -1.94, 40.59], [-1.14, -0.28, 39.89], [-8.97, -2.02, 39.2], [-2.13, -0.22, 38.12], [-3.73, -0.29, 37.71], [-8.41, -0.29, 37.11], [-0.92, -1.97, 36.37], [-1.12, -0.27, 35.76], [-2.72, -0.28, 35.36], [-0.31, -0.28, 34.29], [-12.6, -10.48, 33.58], [-2.6, -1.97, 32.8], [-9.12, -1.97, 31.83], [-1.74, -1.97, 31.37], [-2.01, -0.27, 30.7], [-4.78, -1.98, 49.11], [-5.02, -3.68, 48.43], [-6.57, -3.68, 47.97], [-4.15, -3.68, 46.99], [-7.57, -3.68, 46.22], [-6.46, -1.99, 45.49], [-4.04, -1.98, 44.43], [-5.65, -1.99, 44.03], [-5.84, -3.69, 43.41], [-7.28, -1.97, 42.68], [-7.5, -3.67, 42.07], [-4.63, -2.04, 41.68], [-6.72, -3.64, 40.59], [-5.61, -1.98, 39.89], [-4.51, -3.72, 39.2], [-6.59, -1.92, 38.12], [-8.2, -1.99, 37.71], [-3.94, -1.99, 37.11], [-5.39, -3.68, 36.37], [-5.58, -1.97, 35.76], [-7.19, -1.98, 35.36], [-4.78, -1.98, 34.29], [-3.66, -0.27, 33.58], [-7.05, -3.69, 32.84], [-4.64, -3.69, 31.81], [-6.21, -3.69, 31.39], [-6.48, -1.98, 30.74]], "largest_force_eV_per_A": 0.071}, "run_times": ["structure search with the learned potential PET-MAD and D3 (261 atoms): 478 s on 16 vCPUs (AMD EPYC).", "r²SCAN+rVV10 potentials and edges of a bulk crystal in our DFT code, 2 runs (3 to 9 atoms): 4 to 6 s each on 16 vCPUs (AMD EPYC).", "HSE06 band edges of a bulk crystal in our DFT code, 2 runs (3 to 9 atoms): 7 to 11 s each on 16 vCPUs (AMD EPYC, Intel Xeon).", "r²SCAN+rVV10 relaxation of a slab in our DFT code, 3 runs (72 to 261 atoms): 132 to 1,122 s each on 16 vCPUs (Intel Xeon).", "r²SCAN+rVV10 single point of a slab in our DFT code, 3 runs (72 to 261 atoms): 96 to 788 s each on 16 vCPUs (Intel Xeon)."]}